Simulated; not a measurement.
{"title": "La dissolved in NbB₂", "series": ["Guests in NbB₂, on the Nb site", "La in conducting borides, oxides and phosphides, on a metal's site"], "method": "Plane-wave PAW DFT in our DFT code, in a neutral periodic cell of the ideal crystal, of fixed size, at 0 K, with no zero-point energy or spin–orbit coupling. The learned potential PET-OMat-S 1.0 proposed starting structures, and gives none of the values. r²SCAN relaxed them with quicker settings: a 2×2×2 k-mesh, a smearing of 0.2 eV, coarser grids, larger cores for a host's late metals, and plane waves that fade out around 390 eV. r²SCAN's energies are single points at those structures, on a 6×6×5 mesh (interpolated from a coarser one) with that cutoff at 390 eV and a search for lower electronic and magnetic states, and are extrapolated from a smearing of 0.1 eV to none. PBEsol, RPBE and optB86b-vdW gave single points on the coarse mesh, with spin only where r²SCAN has moments and with those structures stretched to each one's own lattice, and take r²SCAN's correction for the mesh.", "definitions": "A solution energy is that of putting one guest atom in the crystal, and is positive where that costs energy. The guest comes from double hexagonal close-packed La. A removed host atom joins its own pure element (body-centred cubic Nb; α-rhombohedral B), so energies for different sites aren't for one equilibrium. A relaxation volume is by how much the defect would swell the crystal at a fixed shape (which the bulk modulus also assumes), from the cell's pressure. The strain energy is roughly what that swelling would take off the solution energy, and hasn't been taken off.", "known_errors": "These solution energies haven't been checked against measurements. In tests, a final mesh 1.6 times as dense moved 9 solution energies by 0.03 eV on average (0.9% of their size, and 0.06 eV at most). Cells of twice the size moved 15 solution energies by 0.05 eV on average (1.4% of their size, and 0.19 eV at most). VASP in our DFT code's place moved 9 solution energies by 0.01 eV on average (0.3% of their size, and 0.03 eV at most).", "host": {"name": "NbB₂", "structure": "AlB₂ type", "space_group": "P6/mmm (191)", "r²SCAN lattice constants, Å": [3.102, 3.102, 3.324], "r²SCAN bulk modulus, GPa": 297, "supercell": "192 sites, at least 12.41 Å from their images", "formation energy, eV per atom": {"r²SCAN": -0.75, "PBEsol": -0.79, "RPBE": -0.71, "optB86b-vdW": -0.74}, "r²SCAN mean Bader charges, e": {"Nb": 1.42, "B": -0.71}}, "sites": {"on the Nb site": {"solution energy, eV": {"against pure Nb": {"r²SCAN": 3.97, "PBEsol": 3.83, "RPBE": 3.68, "optB86b-vdW": 3.57}}, "agreement": "r²SCAN, PBEsol, RPBE and optB86b-vdW put it from 3.57 to 3.97 eV, a spread of 10% of r²SCAN's value.", "in r²SCAN": {"guest's nearest atoms' distances, Å": {"B": [2.55, 2.55, 2.55, 2.55, 2.55, 2.55, 2.55, 2.55, 2.55, 2.55, 2.55, 2.55], "Nb": [3.14, 3.14, 3.14, 3.14, 3.14, 3.14]}, "guest's Bader charge, e": 1.17, "guest's Bader volume, Å³": 14.9, "guest's moment, μB": 0.0, "relaxation volume, Å³": 13.2, "those distances in the perfect crystal, Å": {"B": [2.44, 2.44, 2.44, 2.44, 2.44, 2.44, 2.44, 2.44, 2.44, 2.44, 2.44, 2.44], "Nb": [3.1, 3.1, 3.1, 3.1, 3.1, 3.1]}, "guest's distance from the site, Å": 0.0, "largest move of a host atom, Å": 0.11, "strain energy of the fixed cell, eV": 0.09, "atoms around the guest (x y z from it, Å)": "B 1.59 0.92 1.76; B -1.59 0.92 -1.76; B -1.59 -0.92 -1.76; B 1.59 -0.92 -1.76; B -1.59 0.92 1.76; B -1.59 -0.92 1.76; B 1.59 0.92 -1.76; B 1.59 -0.92 1.76; B 0.00 -1.84 -1.76; B 0.00 1.84 1.76; B 0.00 1.84 -1.76; B 0.00 -1.84 1.76; Nb 3.14 0.00 0.00; Nb -1.57 -2.71 0.00; Nb -3.14 0.00 0.00; Nb 1.57 -2.72 0.00; Nb -1.57 2.72 0.00; Nb 1.57 2.72 0.00; Nb 0.00 0.00 -3.39; Nb 0.00 0.00 3.39"}}}, "notes_on_the_results": {"doubts": ["In r²SCAN this ideal crystal would gain by forming vacancies at any chemical potentials, so a real one probably differs from it, and nothing is given for an equilibrium."]}, "run_times": ["r²SCAN relaxation of the perfect supercell, in our DFT code (192 atoms): 84 s on 16 vCPUs (AMD EPYC).", "r²SCAN single points at the full cutoff, on the fine mesh with a search for lower electronic states, and on the coarse mesh, in our DFT code (192 atoms): 821 s on 16 vCPUs (AMD EPYC).", "single points in PBEsol, RPBE, optB86b-vdW, in our DFT code (192 atoms): 158 s on 8 vCPUs (AMD EPYC).", "relaxations of a reference crystal or molecule in each functional, in our DFT code, 8 runs (1 to 36 atoms): 5 to 49 s each on 8 vCPUs (AMD EPYC).", "a search for single sites' forms with the learned potential PET-OMat-S 1.0, which only proposes structures (192 atoms): 76 s on 4 vCPUs (Intel Xeon).", "r²SCAN relaxations of one site, in our DFT code (192 atoms): 158 s on 8 vCPUs (AMD EPYC 9755).", "r²SCAN single points at the full cutoff, on the fine mesh with a search for lower electronic states, and on the coarse mesh, in our DFT code (192 atoms): 33 s on one H100.", "single points in PBEsol, RPBE, optB86b-vdW, in our DFT code (192 atoms): 11 s on one H100."]}